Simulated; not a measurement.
{"material": "Fm-3m SrS(100) on Pca2₁ ZrO₂(110)", "family": "junctions of semiconductors and insulators", "design": {"substrate": "ZrO2 Pca2_1", "film": "SrS", "fit": 1}, "method": "One abrupt interface between two stoichiometric slabs in vacuum, at 0 K, with the film strained to the substrate. Indices are on the axes of each space group's standard setting. Each crystal was relaxed beforehand in r²SCAN+rVV10 in VASP. The learned potential PET-MAD ranked its faces and endings, and with D3 chose the arrangement, and but for magnetic metals and some other magnets set the film's thinning and inner displacements and each slab's far face, which DFT holds as they are. r²SCAN+rVV10 in our DFT code (PAW, 480 eV, dipole correction) relaxed up to 6 Å on each side of the interface, and the same atoms of each slab alone, for up to three pairs of endings. The values are those of the pair with the highest work of separation less the cost of its two cuts, which is the potential's less what the bare slabs gain in DFT. Band edges are those of the unstrained bulk crystals in HSE06, plus any spin–orbit shift from r²SCAN in VASP, lined up by the atoms' potentials in each slab's middle, and followed to the interface along any field there.", "check_against_measurements": {"summary": "The valence offsets were compared with published measurements on 103 pairs, whatever face was measured, and the conduction offsets on 40, many of them derived from measured gaps. They were 0.91 and 0.93 eV off (root mean square). Half of the valence offsets were within 0.38 eV, but 19 missed by over 1 eV, and the worst by 3.9 eV. Sorted afterwards, those with a face that is said to be made neutral by a partly filled plane, or with a warning of a field, did no better than predicting no change, and those with a gap of over 6 eV were about 1.2 eV off. The work and the dipole are unchecked. About a fifth of the library was added after this comparison: most of its magnets, ordered alloys and semimetals, every crystal of over 24 atoms, and those with Pr, Nd or a noble gas.", "properties": {"valence offset": {"bar": "missed, with a mean error in a change of 0.92 eV, against a bar of 0.35 and 1.76 for predicting no change", "least_change_taken_as_resolved": "0.95 eV"}, "conduction offset": {"bar": "missed, with a mean error in a change of 0.70 eV, against a bar of 0.35 and 1.42 for predicting no change", "least_change_taken_as_resolved": "0.95 eV"}}}, "known_limit": "Our DFT code often warns that a k-mesh, which is shifted off Γ, lacks the crystal's symmetry. For 107 bulk crystals with that warning, the HSE06 gaps were within 0.1 eV of VASP's. Its effect on the slabs is untested.", "warnings": ["Nothing tests how far the two crystals would react in time, or whether this interface could be grown. Other faces, endings or oxygen contents can give very different values."], "substrate": {"formula": "ZrO2", "space_group": "Pca2_1", "lattice_lengths_A": [5.272, 5.064, 5.085], "face": "(110)", "cells_in_the_ending": 1, "outer_planes_before_relaxing": "ZrO₃, Zr at 0.4 Å, O at 0.9 Å, O at 1.3 Å", "on_the_relaxed_bare_face": "each element's outermost atom lies at a depth of 0.0 Å for O and 0.4 Å for Zr", "hse06_gap_eV": 5.5, "r2scan_rvv10_gap_without_spin_orbit_coupling_eV": 4.39, "spin_orbit_coupling_included": true, "bare_ionisation_energy_eV": 6.96, "bare_electron_affinity_eV": 1.46}, "film": {"formula": "SrS", "space_group": "Fm-3m", "lattice_lengths_A": [6.025, 6.025, 6.025], "face": "(100)", "cells_in_the_ending": 1, "outer_planes_before_relaxing": "SrS, SrS at 3.0 Å", "on_the_relaxed_bare_face": "each element's outermost atom lies at a depth of 0.0 Å for S and 0.1 Å for Sr", "note": "The lattice lengths are the unstrained crystal's, and the bare levels the strained film's.", "hse06_gap_eV": 3.42, "r2scan_rvv10_gap_without_spin_orbit_coupling_eV": 2.86, "spin_orbit_coupling_included": true, "bare_ionisation_energy_eV": 5.2, "bare_electron_affinity_eV": 1.79}, "fit": "6 cells of SrS(100) on 3 of ZrO₂(110), with [011] along [1-11], in 111.5 Å² and 252 atoms; the film is strained by +4.6% and −2.1% in the plane and −0.3% along its normal", "values": {"valence_offset_eV": 1.39, "conduction_offset_eV": -0.7, "work_of_separation_J_per_m2": 0.88, "shortest_distance_across_A": 2.46, "interface_dipole_eV": -0.37, "alignment": "straddling (type I), with the lower conduction edge in SrS and the higher valence edge in SrS"}, "standard_errors": {}, "definitions": {"valence_offset_eV": "The film's valence edge less the substrate's.", "conduction_offset_eV": "The film's conduction edge less the substrate's.", "work_of_separation_J_per_m2": "The energy to part the interface into two relaxed slabs, with the film still strained.", "shortest_distance_across_A": "The shortest distance between an atom of the substrate and one of the film.", "interface_dipole_eV": "How far joining raises the film's levels against the substrate's, from where a common vacuum level puts them."}, "search": ["the learned potential PET-MAD, with D3's dispersion, relaxed 32 placings of 2 pairs of endings, and has a work of separation of 0.93 J/m² for this one", "ZrO₂ ends, before relaxing and in one cell of its face, in ZrO₃, Zr at 0.4 Å, O at 0.9 Å, O at 1.3 Å", "SrS ends, before relaxing and in one cell of its face, in SrS, SrS at 3.0 Å"], "other_endings": ["in the same DFT with ZrO₂ ending in O, Zr₂O at 0.6 Å, O₂ at 0.9 Å, ZrO₃ at 2.4 Å, which ranks 0.14 J/m² behind: valence offset +1.81 eV, conduction offset −0.27 eV, dipole −0.04 eV and work of separation 0.88 J/m², with a bare ionisation energy of 7.05 eV for ZrO₂ and Sr–O nearest across (its joined cell's furthest atom, of Sr, moved 0.79 Å)"], "bonding": "shortest distance across 2.46 Å (Sr–O, the film's atom first); contacts within 1.17 times their covalent radii and 0.7 Å of both atoms' shortest: Sr–O 6.3 per nm² at 2.46–3.00 Å, S–Zr 4.5 per nm² at 2.71–3.14 Å, Sr–Zr 0.9 per nm² at 3.48 Å", "structure": {"cell_A": [[5.085, 7.31, 0.0], [-10.171, 7.31, 0.0], [0.0, 0.0, 48.0]], "symbols": "O O O Zr Zr O O Zr Zr O O O O O O Zr Zr O O Zr Zr O O O O O O Zr Zr O O Zr Zr O O O O O O Zr Zr O O Zr Zr O O O O O O Zr Zr O O Zr Zr O O O O O O Zr Zr O O Zr Zr O O O O O O Zr Zr O O Zr Zr O O O O O O Zr Zr O O Zr Zr O O O O O O Zr Zr O O Zr Zr O O O O O O Zr Zr O O Zr Zr O O O O O O Zr Zr O O Zr Zr O O O O O O Zr Zr O O Zr Zr O O O O O O Zr Zr O O Zr Zr O O O O O O Zr Zr O O Zr Zr O O O O O O Zr Zr O O Zr Zr O O O Sr S Sr S Sr S Sr S Sr S Sr S Sr S Sr S Sr S Sr S Sr S Sr S Sr S Sr S Sr S Sr S Sr S Sr S Sr S Sr S Sr S Sr S Sr S Sr S Sr S Sr S Sr S Sr S Sr S Sr S Sr S Sr S Sr S Sr S Sr S Sr S", "substrate_atoms": 180, "positions_from_the_learned_potential_A": [[-3.87, 10.67, 6.91], [-1.64, 7.77, 6.94], [-1.23, 10.57, 7.12], [-5.05, 12.26, 7.36], [-5.15, 8.89, 7.39], [-9.32, 6.87, 7.45], [-6.86, 5.37, 8.27], [-2.53, 10.69, 8.69], [-7.6, 7.21, 8.71], [-3.81, 9.0, 9.02], [-4.31, 11.87, 9.13], [-1.24, 8.93, 9.14], [-8.91, 6.86, 10.51], [-1.82, 11.28, 10.56], [-6.36, 6.76, 10.68], [-5.06, 8.57, 10.83], [-5.1, 12.4, 10.97], [-4.37, 10.41, 11.43], [-1.83, 8.9, 11.88], [-7.62, 6.93, 12.39], [-2.53, 10.71, 12.51], [-3.81, 12.56, 12.64], [-4.38, 8.01, 12.74], [-6.36, 5.11, 12.77], [-3.81, 10.39, 14.19], [-1.83, 7.49, 14.22], [-1.27, 10.25, 14.31], [-5.08, 12.11, 14.44], [-5.08, 8.57, 14.57], [-4.38, 13.91, 15.08], [-6.92, 5.1, 15.53], [-2.53, 10.44, 16.04], [-7.62, 6.9, 16.17], [-3.81, 8.76, 16.29], [-4.38, 11.51, 16.39], [-1.27, 8.62, 16.42], [-8.9, 6.58, 17.84], [-1.83, 11.0, 17.87], [-6.36, 6.45, 17.97], [-5.08, 8.3, 18.09], [-5.08, 12.08, 18.22], [-4.38, 10.11, 18.73], [-1.8, 8.61, 19.25], [-7.63, 6.62, 19.64], [-2.54, 10.41, 19.8], [-3.82, 12.27, 19.92], [-4.34, 7.75, 20.02], [-6.38, 4.78, 20.17], [-3.76, 10.15, 21.49], [-6.87, 7.23, 21.46], [-1.26, 9.96, 21.86], [-5.05, 11.84, 21.8], [-4.99, 8.36, 21.85], [-4.23, 13.58, 22.41], [-1.78, 12.21, 23.39], [-2.66, 10.19, 23.44], [-7.51, 6.88, 23.27], [-3.68, 8.42, 23.45], [-4.32, 11.11, 23.73], [-1.25, 7.55, 23.9], [1.22, 3.36, 6.91], [-6.73, 7.77, 6.94], [-6.32, 10.57, 7.12], [0.04, 4.95, 7.36], [-0.07, 1.58, 7.39], [0.86, 6.87, 7.45], [3.31, 5.37, 8.27], [-7.62, 10.69, 8.69], [2.57, 7.21, 8.71], [-8.89, 9.0, 9.02], [0.77, 4.56, 9.13], [-6.33, 8.93, 9.14], [1.26, 6.86, 10.51], [-6.91, 11.28, 10.56], [3.81, 6.76, 10.68], [0.03, 1.26, 10.83], [-0.02, 5.09, 10.97], [0.71, 3.1, 11.43], [-6.92, 8.9, 11.88], [2.55, 6.93, 12.39], [-7.62, 10.71, 12.51], [1.27, 5.25, 12.64], [-9.46, 8.01, 12.74], [-6.36, 12.42, 12.77], [1.27, 3.08, 14.19], [-6.92, 7.49, 14.22], [-6.36, 10.25, 14.31], [0.01, 4.8, 14.44], [0.01, 1.26, 14.57], [0.71, 6.6, 15.08], [3.25, 5.1, 15.53], [-7.62, 10.44, 16.04], [2.55, 6.9, 16.17], [-8.9, 8.76, 16.29], [0.71, 4.2, 16.39], [-6.36, 8.62, 16.42], [1.27, 6.58, 17.84], [-6.92, 11.0, 17.87], [3.81, 6.45, 17.97], [0.01, 0.99, 18.09], [0.01, 4.77, 18.22], [0.71, 2.8, 18.73], [-6.94, 8.59, 19.15], [2.53, 6.63, 19.68], [-7.59, 10.44, 19.74], [1.28, 4.95, 19.92], [-9.45, 7.69, 20.05], [-6.35, 12.17, 20.08], [1.3, 2.8, 21.43], [3.29, 7.1, 21.54], [-6.3, 10.01, 21.46], [0.03, 4.46, 21.8], [-0.02, 0.9, 21.87], [0.78, 6.26, 22.29], [-6.75, 12.14, 23.0], [-7.63, 10.16, 23.08], [2.43, 6.64, 23.4], [-8.84, 8.49, 23.37], [1.05, 4.01, 23.74], [-6.3, 8.55, 23.63], [-3.87, 3.36, 6.91], [3.44, 7.77, 6.94], [-1.23, 3.26, 7.12], [-5.05, 4.95, 7.36], [-0.07, 8.89, 7.39], [-4.23, 6.87, 7.45], [-1.77, 5.37, 8.27], [-2.53, 3.38, 8.69], [-2.52, 7.21, 8.71], [1.28, 9.0, 9.02], [-4.31, 4.56, 9.13], [-1.24, 1.62, 9.14], [-3.82, 6.86, 10.51], [-1.82, 3.97, 10.56], [-1.27, 6.76, 10.68], [0.03, 8.57, 10.83], [-5.1, 5.09, 10.97], [0.71, 10.41, 11.43], [-1.83, 1.59, 11.88], [-2.53, 6.93, 12.39], [-2.53, 3.4, 12.51], [-3.81, 5.25, 12.64], [0.71, 8.01, 12.74], [-1.27, 5.11, 12.77], [-3.81, 3.08, 14.19], [3.25, 7.49, 14.22], [-1.27, 2.94, 14.31], [-5.08, 4.8, 14.44], [0.01, 8.57, 14.57], [-4.38, 6.6, 15.08], [-1.83, 5.1, 15.53], [-2.53, 3.13, 16.04], [-2.53, 6.9, 16.17], [1.27, 8.76, 16.29], [-4.38, 4.2, 16.39], [-1.27, 1.31, 16.42], [-3.81, 6.58, 17.84], [-1.83, 3.69, 17.87], [-1.27, 6.45, 17.97], [0.01, 8.3, 18.09], [-5.08, 4.77, 18.22], [0.71, 10.11, 18.73], [3.25, 8.59, 19.2], [-2.55, 6.6, 19.65], [-2.54, 3.1, 19.79], [-3.83, 4.96, 19.95], [0.68, 7.71, 20.09], [-1.26, 4.8, 20.1], [-3.78, 2.81, 21.46], [-1.95, 7.09, 21.53], [-1.23, 2.6, 21.58], [-5.07, 4.41, 21.88], [-0.14, 8.15, 21.95], [-4.55, 6.32, 22.31], [-1.66, 4.72, 22.97], [-2.5, 2.74, 23.22], [-2.77, 6.42, 23.37], [1.25, 8.49, 23.41], [-4.08, 3.97, 23.69], [3.74, 8.22, 23.76], [-4.63, 5.98, 41.04], [0.88, 10.25, 41.09], [-2.5, 12.69, 38.12], [-4.62, 5.98, 38.1], [-4.62, 5.98, 35.11], [-2.51, 12.68, 35.11], [-2.51, 12.68, 32.1], [-4.62, 5.98, 32.1], [-4.57, 6.07, 28.98], [-2.5, 12.65, 29.14], [-2.93, 12.5, 26.28], [-4.12, 6.23, 25.95], [-1.24, 3.55, 41.04], [4.27, 7.81, 41.09], [0.89, 10.25, 38.12], [-1.23, 3.55, 38.1], [-1.23, 3.55, 35.11], [0.88, 10.25, 35.11], [0.88, 10.25, 32.1], [-1.23, 3.55, 32.1], [-1.3, 3.52, 29.08], [0.84, 10.27, 29.07], [-4.3, 3.27, 26.04], [-1.41, 3.45, 26.07], [-8.02, 8.42, 41.04], [-2.51, 12.68, 41.09], [4.28, 7.81, 38.12], [-8.01, 8.42, 38.1], [-8.02, 8.42, 35.11], [4.27, 7.81, 35.11], [4.27, 7.81, 32.1], [-8.02, 8.42, 32.1], [-7.98, 8.38, 29.12], [4.3, 7.83, 29.16], [-0.7, 0.56, 26.12], [-7.92, 8.09, 26.2], [-2.08, 9.64, 41.04], [-1.66, 6.59, 41.09], [-5.04, 9.03, 38.12], [-2.08, 9.64, 38.1], [-2.08, 9.64, 35.11], [-5.05, 9.03, 35.11], [-5.05, 9.03, 32.1], [-2.08, 9.64, 32.1], [-2.1, 9.65, 29.13], [-5.03, 9.03, 29.1], [-5.06, 9.03, 25.75], [-2.07, 9.8, 26.07], [1.31, 7.2, 41.04], [1.73, 4.15, 41.09], [-1.65, 6.6, 38.12], [1.31, 7.2, 38.1], [1.31, 7.2, 35.11], [-1.66, 6.59, 35.11], [-1.66, 6.59, 32.1], [1.31, 7.2, 32.1], [1.4, 7.2, 29.09], [-1.58, 6.64, 29.15], [-1.28, 6.84, 26.24], [1.58, 6.98, 26.08], [-5.47, 12.07, 41.04], [-5.05, 9.03, 41.09], [1.74, 4.16, 38.12], [-5.47, 12.08, 38.1], [-5.47, 12.07, 35.11], [1.73, 4.15, 35.11], [1.73, 4.15, 32.1], [-5.47, 12.07, 32.1], [-5.56, 12.02, 29.14], [1.64, 4.11, 29.16], [1.53, 4.05, 26.19], [-5.75, 12.04, 26.29]], "relaxed_positions_A": [[-3.87, 10.67, 6.91], [-1.64, 7.77, 6.94], [-1.23, 10.57, 7.12], [-5.05, 12.26, 7.36], [-5.15, 8.89, 7.39], [-9.32, 6.87, 7.45], [-6.86, 5.37, 8.27], [-2.53, 10.69, 8.69], [-7.6, 7.21, 8.71], [-3.81, 9.0, 9.02], [-4.31, 11.87, 9.13], [-1.24, 8.93, 9.14], [-8.91, 6.86, 10.51], [-1.82, 11.28, 10.56], [-6.36, 6.76, 10.68], [-5.06, 8.57, 10.83], [-5.1, 12.4, 10.97], [-4.37, 10.41, 11.43], [-1.83, 8.9, 11.88], [-7.62, 6.93, 12.39], [-2.53, 10.71, 12.51], [-3.81, 12.56, 12.64], [-4.38, 8.01, 12.74], [-6.36, 5.11, 12.77], [-3.81, 10.39, 14.19], [-1.83, 7.49, 14.22], [-1.27, 10.25, 14.31], [-5.08, 12.11, 14.44], [-5.08, 8.57, 14.57], [-4.38, 13.91, 15.08], [-6.92, 5.1, 15.53], [-2.53, 10.44, 16.04], [-7.62, 6.9, 16.17], [-3.81, 8.76, 16.29], [-4.38, 11.51, 16.39], [-1.27, 8.62, 16.42], [-8.9, 6.58, 17.84], [-1.83, 11.0, 17.87], [-6.36, 6.45, 17.97], [-5.08, 8.3, 18.09], [-5.08, 12.08, 18.22], [-4.38, 10.11, 18.73], [-1.8, 8.62, 19.24], [-7.63, 6.62, 19.66], [-2.54, 10.41, 19.81], [-3.81, 12.27, 19.92], [-4.36, 7.75, 20.01], [-6.37, 4.77, 20.17], [-3.76, 10.15, 21.49], [-6.86, 7.23, 21.47], [-1.26, 9.95, 21.86], [-5.05, 11.84, 21.82], [-4.99, 8.36, 21.86], [-4.21, 13.58, 22.42], [-1.76, 12.2, 23.37], [-2.65, 10.18, 23.45], [-7.52, 6.88, 23.3], [-3.68, 8.41, 23.46], [-4.3, 11.11, 23.73], [-1.25, 7.55, 23.88], [1.22, 3.36, 6.91], [-6.73, 7.77, 6.94], [-6.32, 10.57, 7.12], [0.04, 4.95, 7.36], [-0.07, 1.58, 7.39], [0.86, 6.87, 7.45], [3.31, 5.37, 8.27], [-7.62, 10.69, 8.69], [2.57, 7.21, 8.71], [-8.89, 9.0, 9.02], [0.77, 4.56, 9.13], [-6.33, 8.93, 9.14], [1.26, 6.86, 10.51], [-6.91, 11.28, 10.56], [3.81, 6.76, 10.68], [0.03, 1.26, 10.83], [-0.02, 5.09, 10.97], [0.71, 3.1, 11.43], [-6.92, 8.9, 11.88], [2.55, 6.93, 12.39], [-7.62, 10.71, 12.51], [1.27, 5.25, 12.64], [-9.46, 8.01, 12.74], [-6.36, 12.42, 12.77], [1.27, 3.08, 14.19], [-6.92, 7.49, 14.22], [-6.36, 10.25, 14.31], [0.01, 4.8, 14.44], [0.01, 1.26, 14.57], [0.71, 6.6, 15.08], [3.25, 5.1, 15.53], [-7.62, 10.44, 16.04], [2.55, 6.9, 16.17], [-8.9, 8.76, 16.29], [0.71, 4.2, 16.39], [-6.36, 8.62, 16.42], [1.27, 6.58, 17.84], [-6.92, 11.0, 17.87], [3.81, 6.45, 17.97], [0.01, 0.99, 18.09], [0.01, 4.77, 18.22], [0.71, 2.8, 18.73], [-6.94, 8.59, 19.14], [2.53, 6.63, 19.69], [-7.59, 10.44, 19.75], [1.28, 4.95, 19.91], [-9.45, 7.69, 20.05], [-6.34, 12.16, 20.08], [1.3, 2.81, 21.43], [3.29, 7.09, 21.54], [-6.3, 10.0, 21.46], [0.03, 4.46, 21.82], [-0.03, 0.89, 21.89], [0.78, 6.26, 22.28], [-6.75, 12.14, 22.99], [-7.63, 10.16, 23.09], [2.41, 6.64, 23.42], [-8.84, 8.49, 23.37], [1.06, 4.03, 23.74], [-6.29, 8.55, 23.63], [-3.87, 3.36, 6.91], [3.44, 7.77, 6.94], [-1.23, 3.26, 7.12], [-5.05, 4.95, 7.36], [-0.07, 8.89, 7.39], [-4.23, 6.87, 7.45], [-1.77, 5.37, 8.27], [-2.53, 3.38, 8.69], [-2.52, 7.21, 8.71], [1.28, 9.0, 9.02], [-4.31, 4.56, 9.13], [-1.24, 1.62, 9.14], [-3.82, 6.86, 10.51], [-1.82, 3.97, 10.56], [-1.27, 6.76, 10.68], [0.03, 8.57, 10.83], [-5.1, 5.09, 10.97], [0.71, 10.41, 11.43], [-1.83, 1.59, 11.88], [-2.53, 6.93, 12.39], [-2.53, 3.4, 12.51], [-3.81, 5.25, 12.64], [0.71, 8.01, 12.74], [-1.27, 5.11, 12.77], [-3.81, 3.08, 14.19], [3.25, 7.49, 14.22], [-1.27, 2.94, 14.31], [-5.08, 4.8, 14.44], [0.01, 8.57, 14.57], [-4.38, 6.6, 15.08], [-1.83, 5.1, 15.53], [-2.53, 3.13, 16.04], [-2.53, 6.9, 16.17], [1.27, 8.76, 16.29], [-4.38, 4.2, 16.39], [-1.27, 1.31, 16.42], [-3.81, 6.58, 17.84], [-1.83, 3.69, 17.87], [-1.27, 6.45, 17.97], [0.01, 8.3, 18.09], [-5.08, 4.77, 18.22], [0.71, 10.11, 18.73], [3.25, 8.6, 19.2], [-2.55, 6.6, 19.67], [-2.54, 3.1, 19.81], [-3.83, 4.96, 19.93], [0.68, 7.72, 20.08], [-1.26, 4.79, 20.1], [-3.77, 2.83, 21.47], [-1.96, 7.09, 21.52], [-1.23, 2.6, 21.6], [-5.08, 4.41, 21.9], [-0.15, 8.14, 21.96], [-4.54, 6.31, 22.31], [-1.66, 4.72, 22.97], [-2.5, 2.74, 23.24], [-2.79, 6.41, 23.4], [1.26, 8.48, 23.4], [-4.08, 3.98, 23.71], [3.75, 8.2, 23.76], [-4.62, 5.96, 41.05], [0.88, 10.23, 41.1], [-2.5, 12.67, 38.12], [-4.62, 5.96, 38.11], [-4.62, 5.96, 35.12], [-2.51, 12.66, 35.12], [-2.51, 12.66, 32.11], [-4.62, 5.96, 32.11], [-4.57, 6.06, 29.02], [-2.49, 12.62, 29.13], [-2.95, 12.47, 26.28], [-4.1, 6.24, 25.94], [-1.23, 3.53, 41.05], [4.27, 7.79, 41.1], [0.89, 10.23, 38.12], [-1.23, 3.53, 38.11], [-1.23, 3.53, 35.12], [0.88, 10.23, 35.12], [0.88, 10.23, 32.11], [-1.23, 3.53, 32.11], [-1.3, 3.51, 29.1], [0.84, 10.25, 29.07], [-4.32, 3.3, 26.05], [-1.42, 3.42, 26.03], [-8.02, 8.4, 41.05], [-2.51, 12.66, 41.1], [4.28, 7.79, 38.12], [-8.01, 8.4, 38.11], [-8.01, 8.4, 35.12], [4.28, 7.79, 35.12], [4.28, 7.79, 32.11], [-8.01, 8.4, 32.11], [-7.98, 8.36, 29.14], [4.3, 7.81, 29.15], [-0.69, 0.54, 26.12], [-7.91, 8.04, 26.19], [-2.08, 9.62, 41.05], [-1.66, 6.57, 41.1], [-5.04, 9.01, 38.12], [-2.08, 9.62, 38.11], [-2.08, 9.62, 35.12], [-5.05, 9.01, 35.12], [-5.05, 9.01, 32.11], [-2.08, 9.62, 32.11], [-2.11, 9.63, 29.15], [-5.03, 9.01, 29.09], [-5.07, 9.02, 25.75], [-2.07, 9.78, 26.06], [1.31, 7.18, 41.05], [1.73, 4.13, 41.1], [-1.65, 6.58, 38.12], [1.31, 7.18, 38.11], [1.31, 7.18, 35.12], [-1.66, 6.57, 35.12], [-1.66, 6.57, 32.11], [1.31, 7.18, 32.11], [1.4, 7.19, 29.12], [-1.58, 6.62, 29.15], [-1.26, 6.85, 26.24], [1.6, 6.95, 26.06], [-5.47, 12.05, 41.05], [-5.05, 9.01, 41.1], [1.74, 4.14, 38.12], [-5.47, 12.06, 38.11], [-5.47, 12.05, 35.12], [1.73, 4.14, 35.12], [1.73, 4.14, 32.11], [-5.47, 12.05, 32.11], [-5.56, 12.0, 29.16], [1.64, 4.08, 29.16], [1.52, 4.03, 26.2], [-5.75, 12.0, 26.3]], "largest_force_eV_per_A": 0.007}, "run_times": ["structure search with the learned potential PET-MAD and D3 (252 atoms): 442 s on 16 vCPUs (Intel Xeon).", "r²SCAN+rVV10 potentials and edges of a bulk crystal in our DFT code, 2 runs (2 to 12 atoms): 4 to 8 s each on 16 vCPUs (AMD EPYC, Intel Xeon).", "HSE06 band edges of a bulk crystal in our DFT code, 2 runs (2 to 12 atoms): 4 to 8 s each on 16 vCPUs (AMD EPYC).", "r²SCAN+rVV10 relaxation of a slab in our DFT code, 5 runs (72 to 252 atoms): 46 to 1,695 s each on 16 vCPUs (AMD EPYC, Intel Xeon).", "r²SCAN+rVV10 single point of a slab in our DFT code, 4 runs (72 to 252 atoms): 42 to 448 s each on 16 vCPUs (AMD EPYC).", "r²SCAN+rVV10 single point of a slab in our DFT code (252 atoms): 208 s on 60 vCPUs (AMD EPYC)."]}